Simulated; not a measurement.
{"film": "amorphous In–Ga–Zn oxide (In:Ga:Zn = 3:2:1)", "defect": "one F in place of an O", "series": "F atoms in place of O in amorphous In–Ga–Zn oxide (In:Ga:Zn = 3:2:1), from site to site", "method": "Plane-wave PAW DFT in our DFT code, at the one k-point (¼, ¼, ¼) and at the film's own fixed lattice. r²SCAN found the structures, with the middle of a smooth cutoff at 330 eV in the searches and then at 540 eV. HSE06, DD-PBE0 and HISS are single points at those structures, at 510 eV. DD-PBE0 has 1/ε∞ = 0.267 of exact exchange, by the film's calculated ε∞, and HISS is a double range-separated hybrid. An even number of electrons was relaxed without spin, and then tested for a lower magnetic state in r²SCAN, but not in the hybrids. \"HSE06, relaxed\" is no single point, but has each structure converged again in HSE06. At each charge DFT relaxed starting structures about the site. Where a first round of those gave a form of the wanted sort, with an even number of electrons, a learned potential proposed more. The lowest form of that sort was taken, which needn't be the lowest in the cell. Where hops were searched, it then settled, step by step, into any lower minimum that it reaches with its charge kept, either over less than 0.2 eV or, if that minimum is no hop away, by a way no higher than its lowest hop. The film wasn't annealed about it. At +1 it's the ion F⁻ at the chosen O's site, or within 2.5 Å of it. At −1, r²SCAN searched for a form that traps two further electrons on metals, of which one lies within 4.2 Å of that site or of the ion. Where there is none, or the level (+1/−1) lies over the conduction edge, it's a shallow donor as far as this search shows, and any such trap is at most metastable. Its starts had the ion at or beside its site, so that form and level are for an ion that has had no time to diffuse away. Parting into a neutral vacancy and a distant ion is often lower, and is estimated apart, where both were calculated. That adds the vacancy's formation energy to that of the added ion that is its cell's lowest in r²SCAN, with no interaction or barrier. Charge 0 wasn't searched, since all three traps of one electron that we tested gave it to the band in a larger cell. A hop moves the defect by over 1.5 Å, or changes which anions are bonded to each other. It keeps its charge all the way, and in r²SCAN has a barrier back of at least 0.15 eV. Ways on which the charge leaves for a band weren't aimed at, and don't count. A move of under 2.5 Å counts only if the ion both loses a metal and gains one. Changing places with an O was hardly searched. A hop may only cross the void that it's in, and leaving that can take several times as much, so the lowest doesn't show how mobile it is. Its hops were aimed at places between the film's atoms. Most leave its own site vacant, though an O may move in. Those by way of a second vacancy, which may be far lower, weren't searched. A hop's barrier is r²SCAN's highest saddle over the start, with no zero-point energy or correction for images. Where it has several, those within 0.1 eV of that one were tested too, and some lower ones, as where its prefactor is large. Its rate adds the waiting time over any of them that lengthens the wait by a quarter or more in some method. An untested one may still be the slowest. A rate is along that one way, and counts no time in any minimum but the start. A hop's end may fall further. A single hop may be undone, so these aren't the activation energies of diffusion. Climbing-image nudged elastic bands (NEBs) ran towards the likeliest neighbouring minima. A saddle was sought at each hump, and any that converged was relaxed down both sides, until saddles, or NEBs with no hump, joined the two ends, or a few rounds had run. The lowest hops found are given, with each sort of end in turn. Rates are from harmonic transition-state theory with quantum modes and no thermal expansion, times Skodje and Truhlar's tunnelling factor for a parabolic barrier. A prefactor is one saddle's rate divided by exp(−barrier/kT), so it includes the zero-point energy, which the barrier leaves out. Every method's rate has r²SCAN's prefactor, in which any other mode within 15 cm⁻¹ of zero counts as 15. The modes are the whole cell's, at the lower cutoff. Structures and charges are r²SCAN's. A way that was still unjoined after a few rounds of NEBs was dropped, unless those put it under every joined hop, in which case more were run. In, Ga and Zn count as bonded to O, F or N within 2.65, 2.35 and 2.5 Å, and to Cl within 0.35 more. Two anions are bonded within 2.1 Å, or 2.3 with Cl. A metal's count of O leaves out an added O₂. Its bond to O is broken or made if it passes that length by 0.15 Å on both sides.", "film's_making": "The film is modelled by 8 cubic, periodic and stoichiometric cells of 174 atoms, with no surface and no hydrogen of their own. A learned potential cooled each from a melt, at 10 K/ps from 1,900 to 700 K, at no pressure. r²SCAN relaxed the cells to zero pressure, though a cube keeps a shear stress of about 1 GPa, and aged them: it put a vacancy (neutral, and +2) or a proton at each O, or a hydride beside each metal atom, relaxed, undid that and relaxed again, and kept any form that was over 0.04 eV lower with no O–O or metal–metal bond. A wider search can still find lower ones. A sputtered or ALD film isn't made so, and its structure may differ.", "known_errors": "At 14 sites of seven such defects in two compositions, r²SCAN's search was repeated with about twice the starts and paths. Two, of F and Cl in an O's place, found lower starts and hadn't ended. Of the others' 14 lowest barriers, eight stayed within 0.05 eV, and six fell, by 3 to 23%, so a lower hop is often missed. Converged again in cells four times as large, in r²SCAN at the lower cutoff, 13 barriers moved by 0.06 eV (root mean square; 4% of their mean), and one of them by about 20%. Another, which moves 26 atoms, didn't converge there. At the same structures, 94 r²SCAN barriers, none of them O₂'s, differed in VASP by 0.05 eV (root mean square; 4% of their mean), and the oxide ion's by 9%. Against the RPA at the same structures, 131 barriers of F, Cl, N₂ and the oxide ion differed by 8% in r²SCAN, 4% in HSE06, 5% in DD-PBE0 and 14% in HISS (root mean squares, over their mean of 1.3 eV). These defects' prefactors weren't tested, and nor was the harmonic approximation.", "lab_check": "We know of no measured barrier or rate that is surely this defect's, so these values are unchecked.", "cell": {"atoms": "In36 Ga24 Zn12 O102", "side_Å": 13.08, "film's_density_g/cm³": 6.15}, "site": "cell 2, site 109 (In3Ga), an O that was chosen at random, apart from its cell's others", "charges": [{"charge": "+1", "start": {"it_is": "a fluoride ion", "its_anions": [{"atom": "F", "its_metals_(and_how_many_O_each_has)": "In at 2.19 Å (5 O), Ga at 2.25 Å (5 O), In at 2.35 Å (5 O), In at 2.45 Å (4 O)", "Bader_charge_e": -0.81}]}, "search": "18 relaxations at neighbouring places, 18 NEBs and 19 saddles, some of which may be the same", "hops": [{"hop": "F moves to another place", "its_move_Å": 3.57, "its_metals": {"kept": "none", "lost": "In3Ga", "gained": "InGa2"}, "from_its_site_at_the_start_and_the_end_Å": [0.2, 3.6], "an_O_ends_within_1_Å_of_where_it_was": false, "saddles_on_the_way": 1, "film's_change": {"furthest_move": "F by 3.57 Å", "move_over_0.5_Å": "1 F, 3 O and 1 Ga", "bonds_broken": "3 In–O and 1 Zn–O", "bonds_made": "2 In–O, 2 Ga–O and 2 Zn–O"}, "saddle": {"its_unstable_mode_moves_most": "F", "its_anions": [{"atom": "F", "its_metals_(and_how_many_O_each_has)": "In at 2.24 Å (5 O), In at 2.27 Å (5 O)", "Bader_charge_e": -0.81}], "atoms_within_3.5_Å_of_the_moving_F_xyz": "F 0.00 0.00 0.00; In 1.68 -1.19 -0.87; In -0.22 -1.47 1.72; O 0.34 -2.59 -0.06; O -1.68 2.13 0.52; O 1.36 2.37 -0.85; In -2.22 1.33 -1.34; O 2.93 -0.11 0.49; O -0.96 0.16 2.84; Ga -0.94 1.83 2.20; O 1.88 0.18 -2.46; Ga 2.65 1.66 0.16; O -2.19 -2.14 1.28; Zn -0.19 3.36 -0.21; Ga 0.92 1.80 -2.73", "imaginary_wavenumber_cm⁻¹": 52}, "end": {"it_is": "a fluoride ion", "its_anions": [{"atom": "F", "its_metals_(and_how_many_O_each_has)": "Ga at 2.02 Å (4 O), Ga at 2.05 Å (4 O), In at 2.54 Å (5 O)", "Bader_charge_e": -0.82}]}, "end_over_the_start_eV": {"r²SCAN": 1.1, "HSE06": 1.17, "DD-PBE0": 1.18, "HISS": 1.32, "HSE06, relaxed": 1.19}, "barrier_eV": {"r²SCAN": 1.42, "HSE06": 1.52, "DD-PBE0": 1.54, "HISS": 1.71, "HSE06, relaxed": 1.54}, "barrier's_range_across_methods": {"eV": 0.29, "percent_of_their_mean": 19}, "zero-point_change_eV": -0.04, "rates": {"100 °C": {"prefactor_THz": 23.0, "log10_of_the_rate_per_second": {"r²SCAN": -5.8, "HSE06": -7.1, "DD-PBE0": -7.4, "HISS": -9.7, "HSE06, relaxed": -7.4}, "range_in_decades": 4.0}, "250 °C": {"prefactor_THz": 20.0, "log10_of_the_rate_per_second": {"r²SCAN": -0.3, "HSE06": -1.3, "DD-PBE0": -1.5, "HISS": -3.2, "HSE06, relaxed": -1.5}, "range_in_decades": 2.8}, "400 °C": {"prefactor_THz": 19.0, "log10_of_the_rate_per_second": {"r²SCAN": 2.7, "HSE06": 1.9, "DD-PBE0": 1.8, "HISS": 0.5, "HSE06, relaxed": 1.8}, "range_in_decades": 2.2}}}], "barriers_of_the_other_hops_that_were_found,_in_r²SCAN_at_the_lower_cutoff_eV": [1.5, 2.49, 2.86]}], "note_on_the_runs": "A run of rough relaxations has up to four, with the time of all and the steps of the longest.", "run_times": ["rough r²SCAN relaxations of a search, in our DFT code, 5 runs (174 atoms): 708 to 1,062 s each on 4 vCPUs (AMD EPYC, Intel Xeon).", "rough r²SCAN bands, with their saddles and descents, in our DFT code, 18 runs (174 atoms): 453 to 7,386 s each on 4 vCPUs (AMD EPYC, AMD EPYC 9755, Intel Xeon).", "r²SCAN saddle search and single point, in our DFT code (174 atoms): 371 s on 8 vCPUs (Intel Xeon).", "single points in HSE06, DD-PBE0, HISS, with the search for lower states, in our DFT code, 2 runs (174 atoms): 41 to 44 s each on one H100.", "HSE06 saddle search and single point, in our DFT code (174 atoms): 35 s on one H100.", "r²SCAN relaxation and single point, in our DFT code (174 atoms): 244 s on 8 vCPUs (AMD EPYC 9755).", "HSE06 relaxation and single point, in our DFT code (174 atoms): 23 s on one H100.", "the whole cell's rough r²SCAN force constants, by finite differences, in our DFT code, 2 runs (174 atoms): 217 to 259 s each on one H100."]}